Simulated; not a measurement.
{"subject": "a clean grain boundary", "material": "IrAl (CsCl type)", "boundary": "Σ5 (430)/(100)[001] asymmetric tilt boundary", "method": "Plane-wave PAW DFT in our DFT code, at 0 K, without vibrations or spin–orbit coupling. The cell is a periodic bicrystal of 188 atoms, with two equivalent boundaries about 15 Å apart. r²SCAN relaxed its atoms (to 0.01 eV/Å, from a shaken start in place of the program's test for saddles) and its third vector, with the other two held at r²SCAN's bulk lattice. The boundary's energy is the bicrystal's excess over the perfect crystal, on the same k-points in the plane. The work of separation is the energy to part one boundary into two faces in the same repeat, so it has no plastic work and no larger reconstruction. The faces are as the cut leaves them, and may keep part of the boundary. r²SCAN relaxed the faces on a coarser mesh, and their energy is on the bicrystal's. The values in PBEsol and RPBE are single points on r²SCAN's structures, scaled evenly to each method's own bulk volume. The bicrystal's mesh has 40 k-points, a Gaussian smearing of 0.15 eV is extrapolated to none, and the smooth cutoff's middle is 570 eV in r²SCAN, 450 eV in PBEsol and 450 eV in RPBE. The search for lower electronic states was on for these energies.", "search": "Potentials only proposed the structures. 2,624 trials, many with annealing, varied the grains' slide and the boundary's number of atoms, in repeats of up to 2 coincidence cells, at the crystal's own composition. Most ran on the learned potential NEP89, and the learned potential PET-MAD ranked the best. The first two searches, which were independent, ended on the same energy. r²SCAN relaxed 6 candidates, and this is the lowest that ended soundly, or the simplest within 0.003 J/m² plus 0.7% of it. The cut is the weakest that the potential found among 120 flat and wavy ones, with the two weakest compared in r²SCAN.", "lab_check": "Our energies of conducting compounds' boundaries have no lab check, as we found no usable measurement.", "our_tests": "These are of samples from all our crystals. Of 62 boundaries searched again, about three times as long and from other seeds, 4 fell by 3 to 5% in energy and no other by over 1%. In 30, grains 1.7 times as thick changed the energy by 1.3% on average (at most 6.5%), and the excess volume by 0.03 Å (10% of its mean). Relaxing 13 again, with no symmetry and the program's own tolerances and test for saddles, left 12 within 0.5%, while one grain of the other transformed. On six, VASP's r²SCAN was within 3% of our DFT code's in the work of separation, and in the energy within 4%, or 0.003 J/m² for a twin of 0.02.", "doubts": ["Its work of separation is an upper bound, as a larger repeat or a further search may find a weaker cut."], "geometry": {"disorientation_deg": 36.9, "lower_grain's_directions": {"x": "[001]", "y": "[3-40]"}, "r²SCAN_lattice_constants_A": [2.994, 2.994, 2.994], "in_series": ["the misorientation of the (310) twin, on other planes through [001], at 18.4° (the plane's inclination to (310))"]}, "boundary_energy_J_m2": {"r²SCAN": 1.522, "PBEsol": 1.488, "RPBE": 1.296}, "work_of_separation_J_m2": {"r²SCAN": 3.44, "PBEsol": 3.67, "RPBE": 2.86}, "agreement": "The methods agree on the sign of the boundary's energy, and span 15% of r²SCAN's value. The methods agree on the sign of the work of separation, and span 24% of r²SCAN's value.", "r²SCAN_form": {"about": "A bond joins unlike atoms within 3.24 Å, so any between like atoms go uncounted. An atom is disturbed if its nearest shells, of twelve or more atoms, lie, as a root mean square, over a tenth of the shortest bond from their places in either grain. A hole's radius is the distance from its middle to the nearest nucleus. Counts are for one boundary.", "excess_volume_A3_per_A2": 0.51, "repeat_in_coincidence_cells": 2, "repeat's_area_A2": 89.6, "the_boundary's_plane_is": "no mirror or glide plane", "disturbed_atoms_per_nm2": 43.5, "net_bonds_missing_per_nm2": 17.9, "bonds_cut_in_separation_per_nm2": 30.1, "shortest_distances_A": {"bicrystal": {"Al–Al": 2.6, "Al–Ir": 2.43, "Ir–Ir": 2.62}, "bulk": {"Al–Al": 2.99, "Al–Ir": 2.59, "Ir–Ir": 2.99}}, "roomiest_hole's_radius_A": {"bicrystal": 2.19, "bulk": 1.67}}, "r²SCAN_sites": {"about": "The 12 most disturbed of the boundary's unlike sites, and then the bulk's.", "columns": ["element", "height_over_the_boundary_A", "in_each_repeat", "bonds", "shortest_bond_A", "mean_bond_A", "voronoi_volume_A3", "bader_charge_e"], "rows": [["Al", -0.04, 1, 6, 2.43, 2.81, 15.7, 1.85], ["Al", 0.37, 1, 7, 2.57, 2.71, 15.9, 2.12], ["Al", 0.38, 1, 7, 2.59, 2.71, 15.7, 2.13], ["Ir", -0.24, 1, 8, 2.46, 2.78, 15.2, -1.9], ["Ir", -0.74, 1, 6, 2.51, 2.55, 14.3, -2.26], ["Ir", -0.71, 1, 6, 2.51, 2.57, 14.6, -2.12], ["Ir", 1.95, 1, 6, 2.53, 2.56, 14.6, -2.05], ["Al", -0.13, 1, 7, 2.52, 2.65, 15.1, 2.18], ["Ir", 1.85, 1, 7, 2.57, 2.59, 14.7, -2.41], ["Al", -0.15, 1, 7, 2.56, 2.66, 15.4, 2.17], ["Al", 0.64, 1, 6, 2.5, 2.52, 13.9, 2.19], ["Al", 0.64, 1, 6, 2.5, 2.52, 13.9, 2.19], ["Ir", "bulk", null, 8, 2.59, 2.59, 13.4, -2.33], ["Al", "bulk", null, 8, 2.59, 2.59, 13.4, 2.33]]}, "r²SCAN_other_forms": [{"repeat_in_coincidence_cells": 2, "boundary_energy_J_m2": 1.553, "excess_volume_A3_per_A2": 0.51}, {"repeat_in_coincidence_cells": 1, "boundary_energy_J_m2": 1.613, "excess_volume_A3_per_A2": 0.65}], "r²SCAN_structure": {"about": "The relaxed bicrystal, in Cartesian Å. One boundary lies at z = 14.58, and the other at about 1.", "cell": [[5.987, 0.0, 0.0], [0.0, 14.968, 0.0], [-2.987, -4.171, 29.158]], "atoms": ["Al 0.00 0.63 0.67", "Al 2.99 0.63 0.67", "Al 0.03 3.79 0.93", "Al 2.97 3.82 0.94", "Al 3.00 12.58 1.24", "Al -0.01 12.58 1.25", "Al 4.62 6.29 1.34", "Al 0.09 8.62 1.44", "Al 2.92 8.56 1.46", "Ir 1.44 6.26 1.54", "Ir 4.49 10.54 2.01", "Ir 1.51 10.61 2.04", "Ir 1.50 14.60 2.47", "Ir 4.49 -0.35 2.48", "Al 3.01 1.78 3.00", "Al -0.01 1.78 3.00", "Ir 4.49 3.92 3.14", "Ir 1.49 3.84 3.16", "Al 2.95 5.98 3.49", "Al 0.05 5.97 3.55", "Ir 4.49 8.02 3.67", "Ir 1.49 8.11 3.76", "Al -0.01 10.19 4.00", "Al 3.01 10.19 4.01", "Ir 4.49 12.25 4.36", "Ir 1.50 12.26 4.38", "Al 0.00 14.28 4.57", "Al 2.99 14.28 4.57", "Ir 1.50 1.45 4.99", "Ir 4.49 1.44 5.00", "Al 3.00 3.58 5.25", "Al -0.01 3.58 5.26", "Ir 4.49 5.68 5.59", "Ir 1.50 5.68 5.61", "Al 3.00 7.80 5.81", "Al -0.01 7.79 5.81", "Ir 4.49 9.86 6.14", "Ir 1.50 9.87 6.15", "Al 0.00 11.98 6.38", "Al 2.99 11.98 6.38", "Ir 4.49 -0.90 6.74", "Ir 1.50 -0.89 6.74", "Al 0.00 1.18 7.08", "Al 2.99 1.18 7.08", "Ir 4.49 3.28 7.36", "Ir 1.50 3.28 7.37", "Al -0.01 5.39 7.67", "Al 3.00 5.39 7.68", "Ir 4.49 7.49 7.94", "Ir 1.50 7.48 7.95", "Al 2.99 9.58 8.21", "Al 0.01 9.58 8.21", "Ir 4.49 11.69 8.52", "Ir 1.50 11.69 8.52", "Al 0.00 -1.18 8.80", "Al 3.00 -1.18 8.80", "Ir 4.49 0.89 9.15", "Ir 1.50 0.90 9.15", "Al 0.00 2.99 9.51", "Al 2.99 2.99 9.51", "Ir 4.49 5.10 9.73", "Ir 1.50 5.10 9.74", "Al 0.01 7.17 10.07", "Al 2.99 7.17 10.08", "Ir 4.48 9.29 10.27", "Ir 1.50 9.29 10.30", "Al 0.01 11.39 10.63", "Al 2.99 11.39 10.63", "Ir 1.50 -1.44 10.88", "Ir 4.49 -1.45 10.89", "Al 0.00 0.69 11.32", "Al 3.00 0.69 11.32", "Ir 4.49 2.71 11.51", "Ir 1.50 2.72 11.52", "Al 2.98 4.78 11.88", "Al 0.01 4.77 11.89", "Ir 4.49 6.86 12.12", "Ir 1.50 6.95 12.22", "Al -0.05 9.00 12.33", "Al 3.04 8.99 12.39", "Ir 4.50 11.13 12.73", "Ir 1.50 11.05 12.74", "Al 0.01 -1.78 12.88", "Al 2.98 -1.78 12.89", "Ir 1.50 0.35 13.41", "Ir 4.49 0.37 13.41", "Ir 4.48 4.36 13.84", "Ir 1.50 4.43 13.87", "Ir -1.44 8.71 14.34", "Al 3.07 6.41 14.43", "Al -0.09 6.35 14.45", "Al 1.36 8.68 14.54", "Al 0.01 2.39 14.64", "Al 2.98 2.39 14.65", "Al 3.02 11.15 14.95", "Al -0.03 11.18 14.96", "Al 0.00 -0.63 15.22", "Al 3.00 -0.63 15.22", "Ir 1.50 6.94 16.43", "Ir 1.50 0.94 16.46", "Ir -1.49 0.93 16.46", "Ir -1.49 3.86 16.49", "Ir 1.50 3.85 16.49", "Ir -1.49 6.97 16.53", "Ir -1.49 -2.15 16.56", "Ir 1.50 -2.15 16.57", "Ir 1.50 9.93 16.63", "Ir -1.49 9.90 16.68", "Al 0.00 5.40 17.85", "Al 3.00 5.40 17.85", "Al 3.00 2.47 17.93", "Al 0.00 2.47 17.93", "Al 3.00 -0.60 18.00", "Al 0.00 -0.60 18.00", "Al 2.98 8.36 18.00", "Al 0.02 8.36 18.00", "Al 0.00 11.36 18.08", "Al 3.00 11.36 18.08", "Ir 1.50 0.93 19.46", "Ir -1.49 0.92 19.47", "Ir 1.50 3.92 19.50", "Ir -1.49 3.92 19.50", "Ir 1.50 6.88 19.52", "Ir -1.49 6.87 19.53", "Ir -1.49 -2.08 19.57", "Ir 1.50 -2.09 19.57", "Ir 1.50 9.87 19.60", "Ir -1.49 9.87 19.61", "Al 0.00 2.43 20.96", "Al 3.00 2.43 20.96", "Al 0.00 5.40 20.99", "Al 3.00 5.40 20.99", "Al 0.00 -0.57 21.00", "Al 3.00 -0.57 21.00", "Al 3.00 8.36 21.04", "Al 0.00 8.36 21.04", "Al 0.00 11.37 21.05", "Al 3.00 11.37 21.05", "Ir 1.50 0.93 22.47", "Ir -1.49 0.93 22.47", "Ir 1.50 3.91 22.50", "Ir -1.49 3.91 22.51", "Ir -1.49 -2.09 22.52", "Ir 1.50 -2.09 22.52", "Ir -1.49 6.88 22.54", "Ir 1.50 6.88 22.54", "Ir -1.49 9.87 22.58", "Ir 1.50 9.87 22.58", "Al 3.00 -0.57 23.99", "Al 0.00 -0.57 23.99", "Al 0.00 2.44 24.01", "Al 3.00 2.44 24.01", "Al 3.00 11.37 24.05", "Al 0.00 11.37 24.05", "Al 3.00 5.40 24.05", "Al 0.00 5.40 24.05", "Al 3.00 8.37 24.08", "Al 0.00 8.37 24.08", "Ir -1.49 0.92 25.44", "Ir 1.50 0.93 25.44", "Ir 1.50 -2.08 25.47", "Ir -1.49 -2.09 25.48", "Ir -1.49 3.92 25.52", "Ir 1.50 3.92 25.52", "Ir -1.49 6.88 25.54", "Ir 1.50 6.87 25.55", "Ir -1.49 9.87 25.58", "Ir 1.50 9.87 25.58", "Al 0.00 -0.56 26.97", "Al 3.00 -0.56 26.97", "Al 2.98 2.44 27.04", "Al 0.02 2.43 27.04", "Al 0.01 -3.57 27.04", "Al 3.00 -3.57 27.04", "Al 3.00 8.33 27.11", "Al 0.00 8.33 27.11", "Al 0.00 5.40 27.19", "Al 3.00 5.40 27.19", "Ir -1.49 0.90 28.36", "Ir 1.50 0.87 28.42", "Ir 1.50 -2.02 28.47", "Ir -1.49 -2.02 28.48", "Ir -1.49 3.82 28.52", "Ir 1.50 6.94 28.55", "Ir -1.49 6.94 28.55", "Ir -1.49 9.86 28.58", "Ir 1.50 9.86 28.58", "Ir 1.50 3.86 28.61"]}, "notes_on_the_results": {"doubts": ["In r²SCAN, PBEsol and RPBE the cleaved cell is spin-polarised."]}, "run_times": ["search for the boundary's low forms, on the learned potential NEP89 (in LAMMPS) and the learned potential PET-MAD, 4 runs: 866 to 1,217 s each on 16 vCPUs (AMD EPYC).", "r²SCAN relaxation of the bulk, in our DFT code (2 atoms): 16 s on 16 vCPUs (AMD EPYC).", "r²SCAN relaxation of one form of the boundary, with single points of it and of the perfect crystal, in our DFT code, 3 runs (172 to 188 atoms): 494 to 844 s each on 32 vCPUs (AMD EPYC, Intel Xeon).", "r²SCAN relaxation of one form of the boundary, with single points of it and of the perfect crystal, in our DFT code, 3 runs (94 to 102 atoms): 453 to 477 s each on 16 vCPUs (AMD EPYC, Intel Xeon).", "r²SCAN single points of the bicrystal and the perfect crystal, in our DFT code, 2 runs (172 to 188 atoms): 880 to 1,337 s each on 32 vCPUs (AMD EPYC).", "search for the weakest cut, on the learned potential PET-MAD (188 atoms): 197 s on 16 vCPUs (AMD EPYC).", "r²SCAN relaxation and single point of the cleaved cell, in our DFT code, 2 runs (188 atoms): 2,831 to 5,735 s each on 32 vCPUs (Intel Xeon).", "PBEsol relaxation of the bulk, in our DFT code (2 atoms): 14 s on 16 vCPUs (AMD EPYC).", "PBEsol single points of the bicrystal and the perfect crystal, in our DFT code (188 atoms): 647 s on 32 vCPUs (AMD EPYC).", "PBEsol single point of the cleaved cell, in our DFT code (188 atoms): 630 s on 32 vCPUs (AMD EPYC).", "RPBE relaxation of the bulk, in our DFT code (2 atoms): 12 s on 16 vCPUs (AMD EPYC).", "RPBE single points of the bicrystal and the perfect crystal, in our DFT code (188 atoms): 425 s on 32 vCPUs (AMD EPYC).", "RPBE single point of the cleaved cell, in our DFT code (188 atoms): 645 s on 32 vCPUs (AMD EPYC).", "r²SCAN single points of the bicrystal and the perfect crystal, in our DFT code (96 atoms): 3,470 s on 16 vCPUs (AMD EPYC)."]}